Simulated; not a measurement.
{"formula": "Sc4Rh12P", "space_group": "Im-3m", "property": "orbital make-up of the electronic states", "method": {"name": "r²SCAN, with Löwdin's projections of the states", "program": "our DFT code", "known_error": "In our tests on 61 crystals, our DFT code and VASP agreed within 0.05 eV on a centre and 1 point on a share nine times in ten, but another choice of orbitals often changes a share by 10 to 60% of itself, and typically moves a centre by 0.1 eV, or by 0.3 for an early metal's d and 0.7 for a metal's p."}, "notes": ["Our DFT code projects the states on free atoms' orbitals, made orthogonal by Löwdin's method, and our own script averages over energy, so counts and shares are approximate.", "A shell's centre is the mean energy of the middle 80% of its filled states, over all its element's atoms, and its marks are the means around their 10% and 90% points. Its count includes its share of the bonds, so a formally empty shell has one too.", "Energies are from the Fermi level, and states are counted down to −12 eV, or −17 for Sc 3d and P 3p. A shell may have gaps between its marks, so its centre is a mean and needn't be a level. Weight in a distant band can pull a mark far out, and the centre too.", "Densities of states are of both spins, and are converged to about 5%, except beside narrow peaks and in dips. Those at the Fermi level are averaged over about 0.1 eV, so beside a steep edge they take in its tail.", "The rest of the states lies in shells that aren't named, such as most elements' outer s, or in no orbital, as between the atoms. Most metals' empty p shells aren't projected on, so their neighbours' counts and shares take in part of that weight.", "The d shell of Sc is wide enough to take in part of the neighbours' states, so its weight in the filled states and at the Fermi level can be too high."], "values": {"filled_shells": {"Sc 3d": {"electrons_per_atom": 1.8, "centre_eV": -2.42, "lower_mark_eV": -4.5, "upper_mark_eV": -0.4}, "Rh 4d": {"electrons_per_atom": 8.3, "centre_eV": -2.66, "lower_mark_eV": -4.5, "upper_mark_eV": -0.8}, "P 3p": {"electrons_per_atom": 3.2, "centre_eV": -6.16, "lower_mark_eV": -6.9, "upper_mark_eV": -2.3}}, "states_at_the_fermi_level_per_eV_per_atom": 0.91, "mean_states_per_eV_per_atom_in_ranges_from_the_fermi_level": {"−1.5 to 0 eV": 1.23, "−0.3 to 0 eV": 0.76, "0 to 0.3 eV": 0.88, "0 to 1.5 eV": 0.43}, "shares_at_the_fermi_level_percent": {"Rh 4d": 71, "Sc 3d": 13, "P 3p": 1, "the rest": 16}, "states_at_the_fermi_level_per_eV_per_atom_of_its_element": {"Sc 3d": 0.49, "Rh 4d": 0.91, "P 3p": 0.15}}, "structure": {"cell": {"a": 7.983}, "sites": [["Sc", "8c", 0.25, 0.25, 0.25], ["Rh", "12d", 0.25, 0, 0.5], ["Rh", "12e", 0.2747, 0, 0], ["P", "2a", 0, 0, 0]], "relaxed_in": "r²SCAN", "starting_structure": "a guess, made by putting other elements into another crystal's structure, and relaxing or resizing it with learned potentials"}, "ground_state": {"method": "r²SCAN", "program": "our DFT code", "energy_above_hull_meV_per_atom": 4, "magnetic_order": "none"}, "notes_on_the_results": {"notes": ["Within 1.5 eV of the Fermi level the density of states, per eV and atom and averaged over about 0.1 eV, is highest (2.23) at −1.20 eV. Within 1.5 eV of the Fermi level it is lowest (0.064) at +1.15 eV."]}, "run_times": {"this_property": ["Our DFT code, r²SCAN single point with density of states (17 atoms, 7×7×7 k-mesh, 12×12×12 k-mesh for the density of states): 21 s on 16 vCPUs (AMD EPYC)."]}}